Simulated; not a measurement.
{"formula": "Y5AuGa4", "space_group": "P4/mmm", "property": "orbital make-up of the electronic states", "method": {"name": "r²SCAN, with Löwdin's projections of the states", "program": "our DFT code", "known_error": "In our tests on 61 crystals, our DFT code and VASP agreed within 0.05 eV on a centre and 1 point on a share nine times in ten, but another choice of orbitals often changes a share by 10 to 60% of itself, and typically moves a centre by 0.1 eV, or by 0.3 for an early metal's d and 0.7 for a metal's p."}, "notes": ["Our DFT code projects the states on free atoms' orbitals, made orthogonal by Löwdin's method, and our own script averages over energy, so counts and shares are approximate.", "A shell's centre is the mean energy of the middle 80% of its filled states, over all its element's atoms, and its marks are the means around their 10% and 90% points. Its count includes its share of the bonds, so a formally empty shell has one too.", "Energies are from the Fermi level, and states are counted down to −12 eV, or −17 for Y 4d, Ga 4s and Ga 4p. A shell may have gaps between its marks, so its centre is a mean and needn't be a level. Weight in a distant band can pull a mark far out, and the centre too.", "Densities of states are of both spins, and are converged to about 5%, except beside narrow peaks and in dips. Those at the Fermi level are averaged over about 0.1 eV, so beside a steep edge they take in its tail.", "The rest of the states lies in shells that aren't named, such as most elements' outer s, or in no orbital, as between the atoms. Most metals' empty p shells aren't projected on, so their neighbours' counts and shares take in part of that weight.", "The d shell of Y is wide enough to take in part of the neighbours' states, so its weight in the filled states and at the Fermi level can be too high.", "These states are calculated without spin–orbit coupling, which would split Au 5d."], "structure": {"cell": {"a": 3.575, "c": 17.835}, "sites": [["Y", "1a", 0, 0, 0], ["Y", "2g", 0, 0, 0.1993], ["Y", "2g", 0, 0, 0.3997], ["Au", "1d", 0.5, 0.5, 0.5], ["Ga", "2h", 0.5, 0.5, 0.0989], ["Ga", "2h", 0.5, 0.5, 0.2984]], "relaxed_in": "r²SCAN", "starting_structure": "a guess, made by putting other elements into a known structure and scaling its cell"}, "values": {"filled_shells": {"Y 4d": {"electrons_per_atom": 2.1, "centre_eV": -2.43, "lower_mark_eV": -6.3, "upper_mark_eV": -0.4}, "Au 5d": {"electrons_per_atom": 9.6, "centre_eV": -5.11, "lower_mark_eV": -5.6, "upper_mark_eV": -4.4}, "Ga 4s": {"electrons_per_atom": 1.2, "centre_eV": -6.53, "lower_mark_eV": -7.9, "upper_mark_eV": -3.6}, "Ga 4p": {"electrons_per_atom": 2.2, "centre_eV": -2.19, "lower_mark_eV": -5.2, "upper_mark_eV": -0.7}}, "states_at_the_fermi_level_per_eV_per_atom": 0.44, "mean_states_per_eV_per_atom_in_ranges_from_the_fermi_level": {"−1.5 to 0 eV": 0.52, "−0.3 to 0 eV": 0.39, "0 to 0.3 eV": 0.62, "0 to 1.5 eV": 0.94}, "shares_at_the_fermi_level_percent": {"Y 4d": 62, "Ga 4p": 22, "Ga 4s": 4, "Au 5d": 3, "the rest": 9}, "states_at_the_fermi_level_per_eV_per_atom_of_its_element": {"Y 4d": 0.54, "Au 5d": 0.14, "Ga 4s": 0.046, "Ga 4p": 0.24}}, "ground_state": {"method": "r²SCAN", "program": "our DFT code", "energy_above_hull_meV_per_atom": 104, "magnetic_order": "none"}, "notes_on_the_results": {"notes": ["Within 1.5 eV of the Fermi level the density of states, per eV and atom and averaged over about 0.1 eV, is highest (1.53) at +1.05 eV. Within 1.5 eV of the Fermi level it is lowest (0.37) at −0.10 eV."]}, "run_times": {"this_property": ["Our DFT code, r²SCAN single point with density of states (10 atoms, 300 k-points, 1,296-point k-mesh for the density of states): 21 s on 16 vCPUs (AMD EPYC)."]}}